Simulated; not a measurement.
{"material": "Pmc2₁ AlGaN₂(110) [wurtzite (10-10)] on R-3m LaCuO₂(01-12)", "family": "junctions of semiconductors and insulators", "design": {"substrate": "LaCuO2", "film": "AlGaN2", "fit": 1}, "method": "One abrupt interface between two stoichiometric slabs in vacuum, at 0 K, with the film strained to the substrate. Indices are on the axes of each space group's standard setting. Each crystal was relaxed beforehand in r²SCAN+rVV10 in VASP. The learned potential PET-MAD ranked its faces and endings, and with D3 chose the arrangement, and but for magnetic metals and some other magnets set the film's thinning and inner displacements and each slab's far face, which DFT holds as they are. r²SCAN+rVV10 in our DFT code (PAW, 480 eV, dipole correction) relaxed up to 6 Å on each side of the interface, and the same atoms of each slab alone, for up to three pairs of endings. The values are those of the pair with the highest work of separation less the cost of its two cuts, which is the potential's less what the bare slabs gain in DFT. Band edges are those of the unstrained bulk crystals in HSE06, plus any spin–orbit shift from r²SCAN in VASP, lined up by the atoms' potentials in each slab's middle, and followed to the interface along any field there.", "check_against_measurements": {"summary": "The valence offsets were compared with published measurements on 103 pairs, whatever face was measured, and the conduction offsets on 40, many of them derived from measured gaps. They were 0.91 and 0.93 eV off (root mean square). Half of the valence offsets were within 0.38 eV, but 19 missed by over 1 eV, and the worst by 3.9 eV. Sorted afterwards, those with a face that is said to be made neutral by a partly filled plane, or with a warning of a field, did no better than predicting no change, and those with a gap of over 6 eV were about 1.2 eV off. The work and the dipole are unchecked. About a fifth of the library was added after this comparison: most of its magnets, ordered alloys and semimetals, every crystal of over 24 atoms, and those with Pr, Nd or a noble gas.", "properties": {"valence offset": {"bar": "missed, with a mean error in a change of 0.92 eV, against a bar of 0.35 and 1.76 for predicting no change", "least_change_taken_as_resolved": "0.95 eV"}, "conduction offset": {"bar": "missed, with a mean error in a change of 0.70 eV, against a bar of 0.35 and 1.42 for predicting no change", "least_change_taken_as_resolved": "0.95 eV"}}}, "known_limit": "Our DFT code often warns that a k-mesh, which is shifted off Γ, lacks the crystal's symmetry. For 107 bulk crystals with that warning, the HSE06 gaps were within 0.1 eV of VASP's. Its effect on the slabs is untested.", "warnings": ["AlGaN₂ is a small ordered cell, which stands for a crystal whose mixed atoms are usually disordered. Its gap and band edges may differ from a random one's by a few tenths of an eV.", "Nothing tests how far the two crystals would react in time, or whether this interface could be grown. Other faces, endings or oxygen contents can give very different values."], "caution": "Some of these results are doubtful; see the notes after them.", "substrate": {"formula": "LaCuO2", "space_group": "R-3m", "lattice_lengths_A": [3.832, 3.832, 16.906], "face": "(01-12)", "cells_in_the_ending": 1, "outer_planes_before_relaxing": "O, LaCu at 0.7 Å, O at 1.3 Å", "on_the_relaxed_bare_face": "each element's outermost atom lies at a depth of 0.0 Å for O, 0.5 Å for La and 0.6 Å for Cu", "hse06_gap_eV": 3.82, "r2scan_rvv10_gap_without_spin_orbit_coupling_eV": 2.72, "spin_orbit_coupling_included": true, "bare_ionisation_energy_eV": 5.32, "bare_electron_affinity_eV": 1.51}, "film": {"formula": "AlGaN2", "space_group": "Pmc2_1", "lattice_lengths_A": [3.141, 5.435, 5.088], "face": "(110)", "cells_in_the_ending": 1, "outer_planes_before_relaxing": "AlGaN₂, AlGaN₂ at 0.9 Å, AlGaN₂ at 2.7 Å", "on_the_relaxed_bare_face": "each element's outermost atom lies at a depth of 0.0 Å for N, 0.2 Å for Ga and 0.3 Å for Al", "note": "The lattice lengths are the unstrained crystal's, and the bare levels the strained film's.", "hse06_gap_eV": 4.39, "r2scan_rvv10_gap_without_spin_orbit_coupling_eV": 3.55, "spin_orbit_coupling_included": true, "bare_ionisation_energy_eV": 6.81, "bare_electron_affinity_eV": 2.42}, "fit": "3 cells of AlGaN₂(110) on 4 of LaCuO₂(01-12), with [1-10] along [01-1-1], in 92.8 Å² and 264 atoms; the film is strained by +0.4% and −3.6% in the plane and +1.2% along its normal", "values": {"valence_offset_eV": -0.36, "conduction_offset_eV": 0.21, "work_of_separation_J_per_m2": 1.63, "shortest_distance_across_A": 1.77, "interface_dipole_eV": 1.13, "alignment": "straddling (type I), with the lower conduction edge in LaCuO₂ and the higher valence edge in LaCuO₂"}, "standard_errors": {}, "definitions": {"valence_offset_eV": "The film's valence edge less the substrate's.", "conduction_offset_eV": "The film's conduction edge less the substrate's.", "work_of_separation_J_per_m2": "The energy to part the interface into two relaxed slabs, with the film still strained.", "shortest_distance_across_A": "The shortest distance between an atom of the substrate and one of the film.", "interface_dipole_eV": "How far joining raises the film's levels against the substrate's, from where a common vacuum level puts them."}, "search": ["the learned potential PET-MAD, with D3's dispersion, relaxed 32 placings, and has a work of separation of 1.73 J/m² for this one", "LaCuO₂ ends, before relaxing and in one cell of its face, in O, LaCu at 0.7 Å, O at 1.3 Å", "AlGaN₂ ends, before relaxing and in one cell of its face, in AlGaN₂, AlGaN₂ at 0.9 Å, AlGaN₂ at 2.7 Å", "AlGaN₂'s indices are on its ordered cell's axes, and its (110) is the (10-10) face of its parent wurtzite"], "other_endings": [], "bonding": "shortest distance across 1.77 Å (Al–O, the film's atom first); contacts within 1.17 times their covalent radii and 0.7 Å of both atoms' shortest: Al–O 3.2 per nm² at 1.77–1.80 Å, N–La 4.3 per nm² at 2.59–2.79 Å, Ga–Cu 2.2 per nm² at 2.74–2.85 Å, Al–La 3.2 per nm² at 3.20–3.58 Å, Ga–La 2.2 per nm² at 3.28–3.43 Å", "structure": {"cell_A": [[0.0, 6.054, 0.0], [-15.328, 0.0, 0.0], [0.0, 0.0, 50.4]], "symbols": "O La Cu O O La Cu O O La Cu O O La Cu O O La Cu O O La Cu O O La Cu O O La Cu O O La Cu O O La Cu O O La Cu O O La Cu O O La Cu O O La Cu O O La Cu O O La Cu O O La Cu O O La Cu O O La Cu O O La Cu O O La Cu O O La Cu O O La Cu O O La Cu O N Ga Al N N Al Ga N N Ga Al N N Al Ga N N Ga Al N N Al Ga N N Ga Al N N Al Ga N N Ga Al N N Al Ga N N Ga Al N N Al Ga N N Ga Al N N Al Ga N N Ga Al N N Al Ga N N Ga Al N N Al Ga N N Ga Al N N Al Ga N N Ga Al N N Al Ga N N Ga Al N N Al Ga N N Ga Al N N Al Ga N N Ga Al N N Al Ga N N Ga Al N N Al Ga N N Ga Al N N Al Ga N N Ga Al N N Al Ga N N Ga Al N N Al Ga N N Ga Al N N Al Ga N N Ga Al N N Al Ga N N Ga Al N N Al Ga N", "substrate_atoms": 96, "positions_from_the_learned_potential_A": [[-11.49, 4.65, 7.41], [-9.58, 5.85, 7.89], [-11.49, 2.96, 7.98], [-7.66, 1.24, 8.49], [-9.57, 5.86, 10.24], [-11.5, 1.18, 10.89], [-9.58, 4.19, 10.91], [-9.58, 2.51, 11.56], [-11.5, 1.06, 13.32], [-9.58, 2.42, 13.98], [-11.5, 5.44, 13.98], [-7.66, 3.77, 14.64], [-9.58, 2.28, 16.41], [-11.5, 3.63, 17.07], [-9.58, 0.6, 17.07], [-9.58, 4.98, 17.72], [-11.42, 3.49, 19.52], [-9.59, 4.9, 20.25], [-11.44, 1.84, 20.25], [-7.66, 0.15, 20.94], [-9.57, 4.84, 22.81], [-11.63, 0.03, 23.41], [-9.6, 3.12, 23.32], [-9.62, 1.39, 23.9], [-7.66, 4.65, 7.41], [-5.74, 5.85, 7.89], [-7.66, 2.96, 7.98], [-3.83, 1.24, 8.49], [-5.74, 5.86, 10.24], [-7.66, 1.18, 10.89], [-5.74, 4.19, 10.91], [-5.75, 2.51, 11.56], [-7.66, 1.06, 13.32], [-5.75, 2.42, 13.98], [-7.66, 5.44, 13.98], [-3.83, 3.77, 14.64], [-5.75, 2.28, 16.41], [-7.66, 3.63, 17.07], [-5.75, 0.6, 17.07], [-5.75, 4.98, 17.72], [-7.77, 3.46, 19.5], [-5.79, 4.75, 20.13], [-7.72, 1.8, 20.21], [-4.09, 0.17, 20.68], [-5.73, 4.63, 22.55], [-7.47, 0.03, 23.36], [-5.34, 3.0, 23.23], [-4.93, 1.4, 23.98], [-3.83, 4.65, 7.41], [-1.91, 5.85, 7.89], [-3.83, 2.96, 7.98], [-15.32, 1.24, 8.49], [-1.91, 5.86, 10.24], [-3.83, 1.18, 10.89], [-1.91, 4.19, 10.91], [-1.92, 2.51, 11.56], [-3.83, 1.06, 13.32], [-1.92, 2.42, 13.98], [-3.83, 5.44, 13.98], [-0.0, 3.77, 14.64], [-1.92, 2.28, 16.41], [-3.83, 3.63, 17.07], [-1.92, 0.6, 17.07], [-1.92, 4.98, 17.72], [-3.8, 3.56, 19.46], [-1.9, 5.24, 20.02], [-3.93, 1.89, 20.14], [-15.11, 0.19, 20.71], [-1.91, 4.38, 22.19], [-3.66, 5.76, 23.01], [-1.91, 2.62, 22.17], [-1.93, 0.86, 22.16], [-15.32, 4.65, 7.41], [-13.41, 5.85, 7.89], [-15.32, 2.96, 7.98], [-11.49, 1.24, 8.49], [-13.41, 5.86, 10.24], [-15.33, 1.18, 10.89], [-13.41, 4.19, 10.91], [-13.41, 2.51, 11.56], [-15.33, 1.06, 13.32], [-13.41, 2.42, 13.98], [0.0, 5.44, 13.98], [-11.5, 3.77, 14.64], [-13.41, 2.28, 16.41], [0.0, 3.63, 17.07], [-13.41, 0.6, 17.07], [-13.41, 4.98, 17.72], [-0.01, 3.59, 19.47], [-13.38, 4.84, 20.15], [-15.23, 1.92, 20.16], [-11.47, 0.19, 20.98], [-13.45, 4.74, 22.56], [-0.25, 5.78, 23.11], [-13.86, 3.1, 23.15], [-14.29, 1.48, 23.82], [-4.68, 5.88, 42.99], [-6.46, 5.9, 42.73], [-6.5, 2.88, 42.73], [-4.76, 2.91, 42.97], [-7.33, 4.37, 42.09], [-9.21, 4.38, 42.15], [-9.21, 1.38, 42.14], [-7.27, 1.39, 42.02], [-4.67, 4.36, 40.29], [-6.61, 4.38, 40.21], [-6.62, 1.37, 40.19], [-4.75, 1.4, 40.23], [-7.32, 2.85, 39.32], [-9.2, 2.87, 39.33], [-9.2, 5.91, 39.31], [-7.24, 5.93, 39.27], [-4.68, 2.85, 37.53], [-6.64, 2.87, 37.5], [-6.64, 5.91, 37.49], [-4.75, 5.94, 37.48], [-7.3, 1.33, 36.57], [-9.19, 1.36, 36.56], [-9.19, 4.39, 36.55], [-7.24, 4.42, 36.52], [-4.68, 1.33, 34.78], [-6.64, 1.36, 34.75], [-6.64, 4.39, 34.73], [-4.75, 4.42, 34.73], [-7.3, 5.87, 33.82], [-9.19, 5.9, 33.81], [-9.19, 2.88, 33.8], [-7.24, 2.91, 33.77], [-4.68, 5.87, 32.03], [-6.64, 5.9, 32.0], [-6.64, 2.87, 31.98], [-4.75, 2.91, 31.98], [-7.3, 4.35, 31.06], [-9.19, 4.38, 31.06], [-9.19, 1.36, 31.04], [-7.24, 1.39, 31.02], [-4.67, 4.36, 29.27], [-6.62, 4.37, 29.25], [-6.64, 1.37, 29.23], [-4.75, 1.39, 29.24], [-7.3, 2.85, 28.3], [-9.17, 2.86, 28.37], [-9.16, 5.91, 28.35], [-7.23, 5.92, 28.3], [-4.74, 2.84, 26.58], [-6.69, 2.85, 26.4], [-6.67, 5.91, 26.51], [-4.78, 5.94, 26.48], [-7.36, 1.28, 25.6], [-9.19, 1.39, 25.65], [-9.08, 4.36, 25.79], [-7.25, 4.46, 25.49], [-9.79, 5.88, 42.99], [-11.57, 5.9, 42.73], [-11.61, 2.88, 42.73], [-9.87, 2.91, 42.97], [-12.43, 4.37, 42.09], [-14.31, 4.38, 42.15], [-14.32, 1.38, 42.14], [-12.38, 1.39, 42.02], [-9.78, 4.36, 40.29], [-11.72, 4.38, 40.21], [-11.73, 1.37, 40.19], [-9.86, 1.4, 40.23], [-12.42, 2.85, 39.32], [-14.31, 2.87, 39.33], [-14.31, 5.91, 39.31], [-12.35, 5.93, 39.27], [-9.79, 2.85, 37.53], [-11.75, 2.87, 37.5], [-11.74, 5.91, 37.49], [-9.86, 5.94, 37.48], [-12.41, 1.33, 36.57], [-14.3, 1.36, 36.56], [-14.3, 4.39, 36.55], [-12.35, 4.42, 36.52], [-9.79, 1.33, 34.78], [-11.75, 1.36, 34.75], [-11.74, 4.39, 34.73], [-9.86, 4.42, 34.73], [-12.41, 5.87, 33.82], [-14.3, 5.9, 33.81], [-14.3, 2.88, 33.8], [-12.35, 2.91, 33.77], [-9.79, 5.87, 32.03], [-11.75, 5.9, 32.0], [-11.74, 2.87, 31.98], [-9.86, 2.91, 31.98], [-12.41, 4.35, 31.06], [-14.3, 4.38, 31.06], [-14.3, 1.36, 31.04], [-12.35, 1.39, 31.02], [-9.8, 4.36, 29.28], [-11.75, 4.37, 29.26], [-11.76, 1.37, 29.24], [-9.87, 1.38, 29.23], [-12.42, 2.84, 28.3], [-14.3, 2.86, 28.33], [-14.31, 5.91, 28.3], [-12.37, 5.92, 28.32], [-9.79, 2.85, 26.59], [-11.71, 2.86, 26.46], [-11.72, 5.9, 26.59], [-9.85, 5.91, 26.49], [-12.28, 1.28, 25.62], [-14.1, 1.4, 25.58], [-14.09, 4.36, 25.81], [-12.26, 4.46, 25.55], [-14.9, 5.88, 42.99], [-1.36, 5.9, 42.73], [-1.39, 2.88, 42.73], [-14.98, 2.91, 42.97], [-2.22, 4.37, 42.09], [-4.1, 4.38, 42.15], [-4.1, 1.38, 42.14], [-2.16, 1.39, 42.02], [-14.89, 4.36, 40.29], [-1.5, 4.38, 40.21], [-1.51, 1.37, 40.19], [-14.97, 1.4, 40.23], [-2.21, 2.85, 39.32], [-4.09, 2.87, 39.33], [-4.09, 5.91, 39.31], [-2.13, 5.93, 39.27], [-14.9, 2.85, 37.53], [-1.53, 2.87, 37.5], [-1.53, 5.91, 37.49], [-14.96, 5.94, 37.48], [-2.19, 1.33, 36.57], [-4.08, 1.36, 36.56], [-4.08, 4.39, 36.55], [-2.13, 4.42, 36.52], [-14.9, 1.33, 34.78], [-1.53, 1.36, 34.75], [-1.53, 4.39, 34.73], [-14.96, 4.42, 34.73], [-2.19, 5.87, 33.82], [-4.08, 5.9, 33.81], [-4.08, 2.88, 33.8], [-2.13, 2.91, 33.77], [-14.9, 5.87, 32.03], [-1.53, 5.9, 32.0], [-1.53, 2.87, 31.98], [-14.96, 2.91, 31.98], [-2.19, 4.35, 31.06], [-4.08, 4.38, 31.06], [-4.08, 1.36, 31.04], [-2.13, 1.39, 31.02], [-14.91, 4.36, 29.25], [-1.54, 4.37, 29.22], [-1.54, 1.37, 29.21], [-14.98, 1.39, 29.22], [-2.19, 2.84, 28.25], [-4.07, 2.85, 28.35], [-4.06, 5.92, 28.33], [-2.11, 5.92, 28.24], [-14.9, 2.82, 26.5], [-1.54, 2.81, 26.3], [-1.56, 5.93, 26.4], [-14.96, 5.94, 26.34], [-2.28, 1.28, 25.47], [-4.11, 1.41, 25.59], [-3.94, 4.37, 25.92], [-2.15, 4.44, 25.46]], "relaxed_positions_A": [[-11.49, 4.65, 7.41], [-9.58, 5.85, 7.89], [-11.49, 2.96, 7.98], [-7.66, 1.24, 8.49], [-9.57, 5.86, 10.24], [-11.5, 1.18, 10.89], [-9.58, 4.19, 10.91], [-9.58, 2.51, 11.56], [-11.5, 1.06, 13.32], [-9.58, 2.42, 13.98], [-11.5, 5.44, 13.98], [-7.66, 3.77, 14.64], [-9.58, 2.28, 16.41], [-11.5, 3.63, 17.07], [-9.58, 0.6, 17.07], [-9.58, 4.98, 17.72], [-11.41, 3.49, 19.55], [-9.59, 4.91, 20.23], [-11.44, 1.85, 20.29], [-7.65, 0.16, 20.97], [-9.57, 4.82, 22.86], [-11.63, 0.03, 23.43], [-9.6, 3.12, 23.39], [-9.63, 1.39, 23.96], [-7.66, 4.65, 7.41], [-5.74, 5.85, 7.89], [-7.66, 2.96, 7.98], [-3.83, 1.24, 8.49], [-5.74, 5.86, 10.24], [-7.66, 1.18, 10.89], [-5.74, 4.19, 10.91], [-5.75, 2.51, 11.56], [-7.66, 1.06, 13.32], [-5.75, 2.42, 13.98], [-7.66, 5.44, 13.98], [-3.83, 3.77, 14.64], [-5.75, 2.28, 16.41], [-7.66, 3.63, 17.07], [-5.75, 0.6, 17.07], [-5.75, 4.98, 17.72], [-7.78, 3.45, 19.53], [-5.79, 4.74, 20.14], [-7.73, 1.81, 20.24], [-4.11, 0.17, 20.68], [-5.74, 4.62, 22.59], [-7.46, 0.02, 23.37], [-5.34, 3.02, 23.32], [-4.96, 1.4, 24.05], [-3.83, 4.65, 7.41], [-1.91, 5.85, 7.89], [-3.83, 2.96, 7.98], [-15.32, 1.24, 8.49], [-1.91, 5.86, 10.24], [-3.83, 1.18, 10.89], [-1.91, 4.19, 10.91], [-1.92, 2.51, 11.56], [-3.83, 1.06, 13.32], [-1.92, 2.42, 13.98], [-3.83, 5.44, 13.98], [0.0, 3.77, 14.64], [-1.92, 2.28, 16.41], [-3.83, 3.63, 17.07], [-1.92, 0.6, 17.07], [-1.92, 4.98, 17.72], [-3.8, 3.56, 19.48], [-1.9, 5.22, 20.03], [-3.93, 1.89, 20.14], [-15.1, 0.21, 20.73], [-1.93, 4.39, 22.23], [-3.68, 5.81, 22.99], [-1.94, 2.64, 22.16], [-1.94, 0.88, 22.12], [-15.32, 4.65, 7.41], [-13.41, 5.85, 7.89], [-15.32, 2.96, 7.98], [-11.49, 1.24, 8.49], [-13.41, 5.86, 10.24], [-15.33, 1.18, 10.89], [-13.41, 4.19, 10.91], [-13.41, 2.51, 11.56], [-15.33, 1.06, 13.32], [-13.41, 2.42, 13.98], [0.0, 5.44, 13.98], [-11.5, 3.77, 14.64], [-13.41, 2.28, 16.41], [0.0, 3.63, 17.07], [-13.41, 0.6, 17.07], [-13.41, 4.98, 17.72], [-0.02, 3.59, 19.5], [-13.39, 4.85, 20.15], [-15.24, 1.93, 20.18], [-11.48, 0.2, 21.01], [-13.47, 4.74, 22.61], [-0.26, 5.82, 23.11], [-13.86, 3.11, 23.24], [-14.26, 1.48, 23.87], [-4.67, 5.86, 43.04], [-6.45, 5.89, 42.78], [-6.48, 2.86, 42.77], [-4.74, 2.9, 43.02], [-7.31, 4.35, 42.14], [-9.19, 4.37, 42.2], [-9.2, 1.37, 42.19], [-7.25, 1.38, 42.07], [-4.65, 4.35, 40.33], [-6.59, 4.37, 40.26], [-6.61, 1.35, 40.24], [-4.74, 1.38, 40.28], [-7.3, 2.84, 39.37], [-9.19, 2.86, 39.37], [-9.18, 5.9, 39.36], [-7.22, 5.92, 39.32], [-4.67, 2.83, 37.58], [-6.62, 2.86, 37.55], [-6.62, 5.89, 37.54], [-4.73, 5.92, 37.53], [-7.28, 1.32, 36.62], [-9.17, 1.35, 36.61], [-9.18, 4.38, 36.6], [-7.22, 4.41, 36.57], [-4.67, 1.32, 34.83], [-6.62, 1.34, 34.8], [-6.62, 4.38, 34.78], [-4.73, 4.41, 34.78], [-7.28, 5.86, 33.87], [-9.17, 5.89, 33.86], [-9.18, 2.86, 33.85], [-7.22, 2.89, 33.82], [-4.67, 5.86, 32.08], [-6.62, 5.88, 32.05], [-6.62, 2.86, 32.03], [-4.73, 2.89, 32.03], [-7.28, 4.34, 31.11], [-9.17, 4.37, 31.11], [-9.18, 1.35, 31.09], [-7.22, 1.38, 31.06], [-4.65, 4.34, 29.33], [-6.6, 4.35, 29.3], [-6.62, 1.35, 29.27], [-4.74, 1.36, 29.28], [-7.28, 2.83, 28.35], [-9.15, 2.85, 28.42], [-9.14, 5.88, 28.38], [-7.21, 5.9, 28.35], [-4.73, 2.83, 26.64], [-6.67, 2.84, 26.43], [-6.66, 5.9, 26.54], [-4.77, 5.91, 26.52], [-7.36, 1.27, 25.65], [-9.18, 1.37, 25.69], [-9.08, 4.34, 25.79], [-7.24, 4.44, 25.54], [-9.78, 5.86, 43.04], [-11.56, 5.89, 42.78], [-11.59, 2.86, 42.77], [-9.85, 2.9, 43.02], [-12.42, 4.35, 42.14], [-14.3, 4.37, 42.2], [-14.31, 1.37, 42.19], [-12.36, 1.38, 42.07], [-9.76, 4.35, 40.33], [-11.7, 4.37, 40.26], [-11.72, 1.35, 40.24], [-9.84, 1.38, 40.28], [-12.41, 2.84, 39.37], [-14.3, 2.86, 39.37], [-14.29, 5.9, 39.36], [-12.33, 5.92, 39.32], [-9.78, 2.83, 37.58], [-11.73, 2.86, 37.55], [-11.73, 5.89, 37.54], [-9.84, 5.92, 37.53], [-12.39, 1.32, 36.62], [-14.28, 1.35, 36.61], [-14.28, 4.38, 36.6], [-12.33, 4.41, 36.57], [-9.78, 1.32, 34.83], [-11.73, 1.34, 34.8], [-11.73, 4.38, 34.78], [-9.84, 4.41, 34.78], [-12.39, 5.86, 33.87], [-14.28, 5.89, 33.86], [-14.28, 2.86, 33.85], [-12.33, 2.89, 33.82], [-9.78, 5.86, 32.08], [-11.73, 5.88, 32.05], [-11.73, 2.86, 32.03], [-9.84, 2.89, 32.03], [-12.39, 4.34, 31.11], [-14.28, 4.37, 31.11], [-14.28, 1.35, 31.09], [-12.33, 1.38, 31.06], [-9.78, 4.34, 29.34], [-11.73, 4.35, 29.31], [-11.74, 1.35, 29.28], [-9.86, 1.36, 29.28], [-12.41, 2.83, 28.36], [-14.29, 2.84, 28.37], [-14.3, 5.89, 28.33], [-12.35, 5.9, 28.38], [-9.78, 2.83, 26.65], [-11.7, 2.84, 26.5], [-11.71, 5.88, 26.63], [-9.84, 5.89, 26.54], [-12.27, 1.26, 25.68], [-14.09, 1.38, 25.63], [-14.08, 4.34, 25.81], [-12.25, 4.44, 25.6], [-14.88, 5.86, 43.04], [-1.34, 5.89, 42.78], [-1.37, 2.86, 42.77], [-14.96, 2.9, 43.02], [-2.2, 4.35, 42.14], [-4.08, 4.37, 42.2], [-4.09, 1.37, 42.19], [-2.14, 1.38, 42.07], [-14.87, 4.35, 40.33], [-1.48, 4.37, 40.26], [-1.5, 1.35, 40.24], [-14.95, 1.38, 40.28], [-2.19, 2.84, 39.37], [-4.08, 2.86, 39.37], [-4.07, 5.9, 39.36], [-2.11, 5.92, 39.32], [-14.89, 2.83, 37.58], [-1.51, 2.86, 37.55], [-1.51, 5.89, 37.54], [-14.95, 5.92, 37.53], [-2.18, 1.32, 36.62], [-4.06, 1.35, 36.61], [-4.07, 4.38, 36.6], [-2.11, 4.41, 36.57], [-14.89, 1.32, 34.83], [-1.51, 1.34, 34.8], [-1.51, 4.38, 34.78], [-14.95, 4.41, 34.78], [-2.18, 5.86, 33.87], [-4.06, 5.89, 33.86], [-4.07, 2.86, 33.85], [-2.11, 2.89, 33.82], [-14.89, 5.86, 32.08], [-1.51, 5.88, 32.05], [-1.51, 2.86, 32.03], [-14.95, 2.89, 32.03], [-2.18, 4.34, 31.11], [-4.06, 4.37, 31.11], [-4.07, 1.35, 31.09], [-2.11, 1.38, 31.06], [-14.89, 4.34, 29.31], [-1.52, 4.35, 29.27], [-1.53, 1.35, 29.25], [-14.97, 1.36, 29.26], [-2.17, 2.82, 28.3], [-4.05, 2.84, 28.4], [-4.04, 5.9, 28.36], [-2.09, 5.91, 28.29], [-14.88, 2.81, 26.56], [-1.53, 2.8, 26.35], [-1.56, 5.91, 26.44], [-14.95, 5.92, 26.39], [-2.27, 1.27, 25.53], [-4.11, 1.39, 25.64], [-3.94, 4.35, 25.91], [-2.14, 4.42, 25.52]], "largest_force_eV_per_A": 0.02}, "notes_on_the_results": {"warnings": ["The joined cell has rearranged, moving an atom of O in LaCuO₂ by 1.8 Å, and another search could end elsewhere."]}, "run_times": ["structure search with the learned potential PET-MAD and D3 (264 atoms): 903 s on 16 vCPUs (AMD EPYC).", "r²SCAN+rVV10 potentials and edges of a bulk crystal in our DFT code, 2 runs (4 to 8 atoms): 5 to 9 s each on 16 vCPUs (AMD EPYC, Intel Xeon).", "HSE06 band edges of a bulk crystal in our DFT code, 2 runs (4 to 8 atoms): 7 s each on 16 vCPUs (AMD EPYC).", "r²SCAN+rVV10 relaxation of a slab in our DFT code, 3 runs (96 to 264 atoms): 115 to 2,473 s each on 16 vCPUs (AMD EPYC).", "r²SCAN+rVV10 single point of a slab in our DFT code, 3 runs (96 to 264 atoms): 91 to 581 s each on 16 vCPUs (AMD EPYC, Intel Xeon)."]}